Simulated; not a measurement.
{"property": "segregation of a dopant, solute or vacancy to a planar fault", "host": "Al", "host_structure": "fcc", "fault": "coherent twin boundary on (1 1 1)", "guest": "interstitial H", "series": ["Interstitials at the coherent twin boundary on (1 1 1) in fcc Al"], "definition": "A segregation energy is that of the cell with the guest at a site, less that with it at the reference, 8.7 Å from the fault's middle. A negative one means that the fault binds the guest.", "method": "r²SCAN in VASP 6.6.1, with plane waves and PAW, in a fixed periodic cell of 192 sites, in which the faults lie 18 Å apart and the guest 9.8 Å from its images. The learned potential PET-MAD, which knows no charge, relaxed 10 starts, in the empty spheres near the fault and far from it. r²SCAN relaxed every atom from 6 starts, among them the potential's lowest forms, with no shake to break a start's symmetry. It took the PAW files Al and H, and our own optimiser moved the atoms. Any Bader charges are critic2's, on VASP's grid, and any moments are within the PAW spheres. The plane waves had a cutoff of 350 eV, with Gaussian smearing of 0.2 eV, and energies are taken to zero width. It was relaxed on 4×4×1 k-points, and its energy is on 10×10×2. Each final structure was run with and without spin, on the coarser mesh, and the lower state kept. PBEsol and RPBE repeated the main sites as single points on r²SCAN's structures, at 350 and 350 eV. The structures were scaled by 1.007 for PBEsol and 1.018 for RPBE, which brings the pure host to that functional's own volume. There is no spin–orbit coupling, and no vibration or temperature. Neighbours are listed out to 3.44 Å, or to 1.22 times the nearest one's distance if that is more. The clean fault's and the perfect crystal's values are from smaller cells, with their own meshes and cutoffs.", "known_errors": "These segregation energies haven't been checked against measurements. Wider or longer cells, or denser k-meshes, moved the energies of ten substitutional solutes in nonmagnetic elemental metals by 0.005 eV (5%) on average, and at most by 0.02. Larger cells weren't tried in compounds. A search with three times the starts and no symmetry changed one of 13 cases drawn at random, none of them an interstitial, by over 0.01 eV. That was Ni in TiN, by 0.06, which can leave its site in several directions. A metal's expansion is an estimate, corrected by the finer mesh's stress and a guessed stiffness, and can differ by 0.05 Å from its relaxed structure's. Any checks and tests that are quoted were made in another program, our DFT code, on like cells. On six nonmagnetic solutes in metals, the two programs' segregation energies differed on average by 0.005 eV (6%) in r²SCAN, and 0.006 (9%) in PBEsol and RPBE.", "segregation_energy_on_the_lowest_site_found_in_the_fault's_own_layers_eV": {"r2SCAN": -0.021, "PBEsol": -0.044, "RPBE": -0.032}, "agreement": "The methods agree on the sign. They span 0.023, or 71% of their mean size.", "sites": [{"height_ang": -0.53, "segregation_energy_eV": {"r2SCAN": -0.021, "PBEsol": -0.044, "RPBE": -0.032}, "r2SCAN": {"neighbours_ang": "3 Al at 1.808, 3 Al at 2.455, 6 Al at 3.285", "bader_charge_e": -1.2, "segregation_on_the_coarser_mesh_eV": -0.021}}, {"height_ang": -1.72, "segregation_energy_eV": {"r2SCAN": 0.01}, "r2SCAN": {"neighbours_ang": "4 Al at 1.853, 9 Al at 3.295, 3 Al at 3.330", "bader_charge_e": -1.2, "segregation_on_the_coarser_mesh_eV": 0.005}}, {"height_ang": -2.9, "segregation_energy_eV": {"r2SCAN": -0.018}, "r2SCAN": {"neighbours_ang": "4 Al at 1.847, 3 Al at 3.290, 6 Al at 3.295, 3 Al at 3.327", "bader_charge_e": -1.2, "segregation_on_the_coarser_mesh_eV": -0.025}}, {"height_ang": -4.05, "segregation_energy_eV": {"r2SCAN": -0.009}, "r2SCAN": {"neighbours_ang": "3 Al at 1.843, 1 Al at 1.852, 3 Al at 3.290, 6 Al at 3.299, 3 Al at 3.308", "bader_charge_e": -1.2, "segregation_on_the_coarser_mesh_eV": -0.023}}, {"height_ang": -8.07, "segregation_energy_eV": {"r2SCAN": 0.105}, "r2SCAN": {"neighbours_ang": "3 Al at 2.025, 3 Al at 2.045, 4 Al at 3.438", "bader_charge_e": -1.5, "segregation_on_the_coarser_mesh_eV": 0.115}}, {"height_ang": -8.65, "role": "the reference", "stands_at_eV": 0.0, "r2SCAN": {"neighbours_ang": "4 Al at 1.847, 3 Al at 3.290, 6 Al at 3.299, 3 Al at 3.309", "bader_charge_e": -1.2}}], "relaxation_volume_at_the_reference_from_the_cell's_pressure_r2SCAN_ang3": 3.9, "clean_fault_r2SCAN": {"energy_mJ_per_m2": 64.7, "expansion_along_the_normal_ang": 0.02, "volume_for_each_site_ang3": 15.91}, "perfect_crystal_r2SCAN": {"space_group": "Fm-3m (225)", "unstrained_cell_to_which_the_indices_refer": {"a_ang": 3.989, "b_ang": 3.989, "c_ang": 3.989, "alpha": 90.0, "beta": 90.0, "gamma": 90.0}, "bulk_modulus_at_fixed_shape_and_sites_GPa": 93}, "structures_r2SCAN": {"about": "The atoms are those nearest the guest, in Å from it, with z along the fault's normal.", "cell_ang": [[8.462, -4.885, 0.0], [0.0, 9.771, 0.0], [0.0, 0.0, 36.941]], "at_a_height_of_-0.53_ang": ["H 0.000 0.000 0.000", "Al -1.488 -0.859 0.565", "Al 0.000 1.718 0.565", "Al 1.488 -0.859 0.565", "Al -1.428 0.824 -1.819", "Al 0.000 -1.649 -1.819", "Al 1.428 0.824 -1.819", "Al 2.807 1.621 0.524", "Al 0.000 -3.242 0.524", "Al -2.807 1.621 0.524", "Al -1.412 0.815 2.854", "Al 0.000 -1.630 2.854", "Al 1.412 0.815 2.854", "Al -2.817 -1.626 -1.796", "Al 2.817 -1.626 -1.796", "Al 0.000 3.253 -1.796", "Al 0.000 0.000 -4.116", "Al -2.838 -1.638 2.872", "Al 2.838 -1.638 2.872", "Al 0.000 3.277 2.872", "Al -1.414 4.097 0.529", "Al 2.841 -3.273 0.529", "Al -2.825 3.259 -1.805", "Al 1.410 -4.076 -1.805", "Al 1.411 2.445 -4.108", "Al 2.823 -0.001 -4.108", "Al -1.412 -2.444 -4.108", "Al 1.412 -2.444 -4.108", "Al -2.823 -0.001 -4.108", "Al -1.411 2.445 -4.108"], "at_the_reference": ["H 0.000 0.000 0.000", "Al -1.505 0.869 -0.622", "Al 0.000 -1.738 -0.622", "Al 1.505 0.869 -0.622", "Al 0.000 0.000 1.849", "Al -2.804 -1.619 -0.582", "Al 2.804 -1.619 -0.582", "Al 0.000 3.238 -0.582", "Al 1.409 2.434 1.724", "Al 2.813 0.003 1.724", "Al -1.404 -2.438 1.724", "Al 1.404 -2.438 1.724", "Al -2.813 0.003 1.724", "Al -1.409 2.434 1.724", "Al -1.408 -0.813 -2.882", "Al 0.000 1.625 -2.882", "Al 1.408 -0.813 -2.882", "Al -2.846 3.273 -0.584", "Al 1.412 -4.101 -0.584", "Al -1.420 -0.820 4.068", "Al 0.000 1.639 4.068", "Al 1.420 -0.820 4.068", "Al 2.842 1.641 -2.910", "Al 0.000 -3.282 -2.910", "Al -2.842 1.641 -2.910", "Al -4.223 -2.438 1.725", "Al 0.000 4.877 1.725", "Al 4.223 -2.438 1.725", "Al 4.223 -0.808 -2.893", "Al -2.811 -3.254 -2.893"]}, "run_times": ["r²SCAN relaxation of the perfect crystal, in VASP (1 atoms): 258 s on 16 vCPUs (AMD EPYC).", "r²SCAN relaxation of a fault, with single points of it and of the perfect crystal, in VASP (16 atoms): 1,008 s on 32 vCPUs (AMD EPYC).", "a search of a guest's sites and forms on the learned potential PET-MAD (192 atoms): 51 s on 16 vCPUs (AMD EPYC).", "r²SCAN runs of the wide cell without a guest, in VASP, 2 runs (192 atoms): 3,183 to 6,340 s each on 32 vCPUs (AMD EPYC).", "r²SCAN relaxation and single point of a guest at one site, in VASP, 6 runs (193 atoms): 5,907 to 9,183 s each on 32 vCPUs (AMD EPYC, Intel Xeon).", "PBEsol search for the perfect crystal's volume, in VASP (1 atoms): 50 s on 16 vCPUs (AMD EPYC).", "PBEsol single points on r²SCAN's structures, in VASP, 2 runs (193 atoms): 1,663 to 3,018 s each on 32 vCPUs (AMD EPYC, Intel Xeon).", "RPBE search for the perfect crystal's volume, in VASP (1 atoms): 55 s on 16 vCPUs (AMD EPYC).", "RPBE single points on r²SCAN's structures, in VASP, 2 runs (193 atoms): 2,886 to 3,182 s each on 32 vCPUs (AMD EPYC)."]}